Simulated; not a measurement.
{"formula": "LiBa3RhO6", "space_group": "C2/c", "property": "effective masses", "method": {"name": "r²SCAN without spin–orbit coupling or phonons, as the bare bands' conductivity masses, averaged over each edge's carriers at 300 K", "program": "The DFT code and BoltzTraP2 26.3.1", "known_error": "Our tests don't cover masses that fail their checks, or that are from a gap under 0.1 eV."}, "notes": ["Carrier masses, by BoltzTraP2 on the DFT code's bands in r²SCAN without spin–orbit coupling, whose gap is 0.09 eV. They are averaged over the carriers in all of a band edge's valleys at 300 K, with one relaxation time. Below, k is in the reciprocal axes of the conventional cell. The figures in these notes are only a guide, and aren't given as values.", "The remaining notes are on the crystal's structure and ground state.", "r²SCAN can choose the wrong magnetic order, or give one to a crystal that really has none."], "caution": "Some of these results are doubtful; see the notes after them.", "values": {"electron_mass_mₑ": null, "hole_mass_mₑ": null}, "structure": {"cell": {"a": 9.48, "b": 10.123, "c": 7.079, "beta": 93.71}, "sites": [["Li", "4e", 0, 0.7376, 0.25], ["Ba", "4e", 0, 0.3925, 0.25], ["Ba", "8f", 0.1841, 0.0714, 0.3952], ["Rh", "4c", 0.25, 0.25, 0], ["O", "8f", 0.0794, 0.1584, 0.0552], ["O", "8f", 0.1313, 0.4054, 0.9118], ["O", "8f", 0.2207, 0.1842, 0.7305]], "relaxed_in": "r²SCAN", "starting_structure": "a guess, made by putting other elements into another crystal's structure, and relaxing or resizing it with learned potentials"}, "ground_state": {"method": "r²SCAN", "program": "dft", "energy_above_hull_meV_per_atom": 0, "magnetic_order": "ferromagnetic", "kind_of_order_is_decided_in_this_method": false}, "notes_on_the_results": {"notes": ["Electrons, whose edge lies at the zone-boundary point k = (0, 1, 0): 1.63 mₑ at 3° from [101], 1.97 at 13° from [10−1] and 6.61 along b, with a harmonic mean of 2.36. Their density-of-states mass, that of one band with both spins which would hold as many carriers as all their valleys do, is 1.52 mₑ. At the edge's own wavevector, the next band of its spin lies 0.27 eV higher. Among the states within 0.1 eV of the edge, that vertical distance falls to about 0.12 eV. The other spin's edge lies about 2.52 eV higher.", "Holes, whose edge lies at a point near k = (0.93, 0, −0.24): 4.37 mₑ at 8° from the normal to the bc plane, 11.5 at 8° from c and 21.5 along b, with a harmonic mean of 8.28. Their density-of-states mass, that of one band with both spins which would hold as many carriers as all their valleys do, is 6.93 mₑ. At the edge's own wavevector, the next band of its spin lies 0.15 eV lower. Among the states within 0.1 eV of the edge, that vertical distance falls to zero. The other spin's edge lies about 0.33 eV lower.", "With a gap under 0.1 eV the masses are unsure, since a slight error in the levels could close it, or change a light mass greatly.", "The remaining notes are on the crystal's structure and ground state.", "The crystal's relaxation began in space group R-3c with 22 atoms in the primitive cell, and didn't keep that symmetry.", "The magnetic order is undecided, since the lowest states are too close to rank with confidence.", "Without a U, the gap in r²SCAN of a compound with moments on an open d shell can be several times too narrow.", "The ground state leaves out spin–orbit coupling, which is strong on Rh, and can change or remove the moments, and with them the order and any gap."]}, "run_times": {"this_property": ["r²SCAN single point with band energies, 6 runs (22 atoms, 270 k-points, spin-polarised): from 52 s (bands at 1 k-point) to 71 s (bands at 320 k-points) on 16 vCPUs, summing to 6.3 min.", "BoltzTraP2, band interpolation and Boltzmann transport (22 atoms, 8 bands, 563 irreducible k-points): 5 s on 4 vCPUs (AMD EPYC).", "Together these used 1.7 vCPU-hours."]}}